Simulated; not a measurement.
{"series": "Wet etching by water, helped by F⁻, with 3 further water molecules: MH₂ with two M′H₃ groups, one of which leaves", "what_changes": "the elements M and M′", "about": "These values are gathered from the members' own records, and the series may have further members that aren't given here. A pair of members is compared in the methods that have both. The methods disagree on it if two put it in opposite orders, each by more than any stated margin, and it's otherwise too close to tell if one is within that margin. Signs are counted likewise. A percentage is null where the mean size is within the margin. Agreement between methods doesn't show that they're right.", "quantities": [{"quantity": "the free-energy barrier at 25 °C, in kJ/mol, as the largest rise from the separate reactants, their complex or an intermediate", "methods_and_checks": ["Each cluster is a free molecule, whose name gives the bond that breaks after a dash, or as atoms 1 and 2 of its SMILES, and one step's rate isn't a film's etch rate. The functionals' values are def2-TZVPD single points by PySCF 2.15.1, in SMD water unless another continuum is named, on B3LYP-D4's structures, which a learned potential proposed, and with B3LYP-D4's vibrations. Any CCSD(T) is Psi4 1.11's DLPNO, with MP2's correction to the basis limit and ωB97M-V's solvation. The separate reactants are the cluster alone, and the etchant with its waters, each at 1 mol/L but for water, which is pure. Every method's barrier is along the path whose top is the lowest found by ωB97M-V, though it may start from a minimum beside that path, and every method's highest free energy is on that same path, which needn't be the lowest by the other methods. These calculations missed their check against measurements. ωB97M-V's barriers are 13 kJ/mol (17%) off on average for molecules in water, and order 49 of 53 clearly different pairs rightly, but its differences are about as far off as the measured ones are large. Against films' etch rates it's 27 kJ/mol (30%) off for Si, Ge and their compounds, and 44 (54%) too low for metals' oxides. It orders only 24 of 35 clear pairs of films rightly, and wrongly makes nitride faster than silica in dilute HF, and Ge slower than Si in H₂O₂.", "Water's own path also runs in such a bath, so a barrier above water's doesn't mean that this etchant slows the step."], "members": [{"member": "SiH₂(SiH₃)–SiH₃", "note": "Direct. Its record lists a doubt.", "ωB97M-V": 127.1, "PBE0-D3(BJ)": 130.4, "r²SCAN-D4": 131.4, "LC-ωPBE-D3(BJ)": 146.5, "CCSD(T)": 139.6, "ωB97M-V in C-PCM": 113.4}, {"member": "SiH₂(GeH₃)–GeH₃", "note": "Direct.", "ωB97M-V": 106.4, "PBE0-D3(BJ)": 111.8, "r²SCAN-D4": 107.6, "LC-ωPBE-D3(BJ)": 131.2, "ωB97M-V in C-PCM": 93.0}, {"member": "GeH₂(SiH₃)–SiH₃", "note": "Direct. Its record lists a doubt.", "ωB97M-V": 191.6, "PBE0-D3(BJ)": 189.8, "r²SCAN-D4": 191.3, "LC-ωPBE-D3(BJ)": 206.2, "ωB97M-V in C-PCM": 179.9}, {"member": "GeH₂(GeH₃)–GeH₃", "note": "Direct.", "ωB97M-V": 168.3, "PBE0-D3(BJ)": 165.2, "r²SCAN-D4": 161.9, "LC-ωPBE-D3(BJ)": 181.1, "ωB97M-V in C-PCM": 166.2}], "agreement": {"margin": 4.0, "all methods": {"on_each_member's_sign": {"agree": 4, "disagree": 0}, "on_each_pair's_order": {"agree": 6, "disagree": 0}}, "PBE0-D3(BJ) against ωB97M-V": {"on_each_member's_sign": {"agree": 4, "disagree": 0}, "on_each_pair's_order": {"agree": 6, "disagree": 0}, "mean_difference": 0.95, "mean_absolute_difference_as_percent_of_the_mean_size": 2.3, "mean_absolute_difference_in_changes_between_members_as_percent_of_their_mean_size": 10.3}, "r²SCAN-D4 against ωB97M-V": {"on_each_member's_sign": {"agree": 4, "disagree": 0}, "on_each_pair's_order": {"agree": 6, "disagree": 0}, "mean_difference": -0.3, "mean_absolute_difference_as_percent_of_the_mean_size": 2.1, "mean_absolute_difference_in_changes_between_members_as_percent_of_their_mean_size": 11.3}, "LC-ωPBE-D3(BJ) against ωB97M-V": {"on_each_member's_sign": {"agree": 4, "disagree": 0}, "on_each_pair's_order": {"agree": 6, "disagree": 0}, "mean_difference": 17.9, "mean_absolute_difference_as_percent_of_the_mean_size": 12.1, "mean_absolute_difference_in_changes_between_members_as_percent_of_their_mean_size": 13.7}, "ωB97M-V in C-PCM against ωB97M-V": {"on_each_member's_sign": {"agree": 4, "disagree": 0}, "on_each_pair's_order": {"agree": 6, "disagree": 0}, "mean_difference": -10.2, "mean_absolute_difference_as_percent_of_the_mean_size": 6.9, "mean_absolute_difference_in_changes_between_members_as_percent_of_their_mean_size": 12.3}}}, {"quantity": "the path's highest free energy above the separate reactants at 25 °C, in kJ/mol", "methods_and_checks": ["Each cluster is a free molecule, whose name gives the bond that breaks after a dash, or as atoms 1 and 2 of its SMILES, and one step's rate isn't a film's etch rate. The functionals' values are def2-TZVPD single points by PySCF 2.15.1, in SMD water unless another continuum is named, on B3LYP-D4's structures, which a learned potential proposed, and with B3LYP-D4's vibrations. Any CCSD(T) is Psi4 1.11's DLPNO, with MP2's correction to the basis limit and ωB97M-V's solvation. The separate reactants are the cluster alone, and the etchant with its waters, each at 1 mol/L but for water, which is pure. Every method's barrier is along the path whose top is the lowest found by ωB97M-V, though it may start from a minimum beside that path, and every method's highest free energy is on that same path, which needn't be the lowest by the other methods. These calculations missed their check against measurements. ωB97M-V's barriers are 13 kJ/mol (17%) off on average for molecules in water, and order 49 of 53 clearly different pairs rightly, but its differences are about as far off as the measured ones are large. Against films' etch rates it's 27 kJ/mol (30%) off for Si, Ge and their compounds, and 44 (54%) too low for metals' oxides. It orders only 24 of 35 clear pairs of films rightly, and wrongly makes nitride faster than silica in dilute HF, and Ge slower than Si in H₂O₂.", "Water's own path also runs in such a bath, so a barrier above water's doesn't mean that this etchant slows the step."], "members": [{"member": "SiH₂(SiH₃)–SiH₃", "ωB97M-V": 127.1, "PBE0-D3(BJ)": 130.4, "r²SCAN-D4": 131.4, "LC-ωPBE-D3(BJ)": 146.5, "CCSD(T)": 139.6, "ωB97M-V in C-PCM": 113.4}, {"member": "SiH₂(GeH₃)–GeH₃", "ωB97M-V": 106.4, "PBE0-D3(BJ)": 111.8, "r²SCAN-D4": 107.6, "LC-ωPBE-D3(BJ)": 131.2, "ωB97M-V in C-PCM": 93.0}, {"member": "GeH₂(SiH₃)–SiH₃", "ωB97M-V": 191.6, "PBE0-D3(BJ)": 189.8, "r²SCAN-D4": 191.3, "LC-ωPBE-D3(BJ)": 206.2, "ωB97M-V in C-PCM": 179.9}, {"member": "GeH₂(GeH₃)–GeH₃", "ωB97M-V": 168.3, "PBE0-D3(BJ)": 165.2, "r²SCAN-D4": 161.9, "LC-ωPBE-D3(BJ)": 181.1, "ωB97M-V in C-PCM": 166.2}], "agreement": {"margin": 4.0, "all methods": {"on_each_member's_sign": {"agree": 4, "disagree": 0}, "on_each_pair's_order": {"agree": 6, "disagree": 0}}, "PBE0-D3(BJ) against ωB97M-V": {"on_each_member's_sign": {"agree": 4, "disagree": 0}, "on_each_pair's_order": {"agree": 6, "disagree": 0}, "mean_difference": 0.95, "mean_absolute_difference_as_percent_of_the_mean_size": 2.3, "mean_absolute_difference_in_changes_between_members_as_percent_of_their_mean_size": 10.3}, "r²SCAN-D4 against ωB97M-V": {"on_each_member's_sign": {"agree": 4, "disagree": 0}, "on_each_pair's_order": {"agree": 6, "disagree": 0}, "mean_difference": -0.3, "mean_absolute_difference_as_percent_of_the_mean_size": 2.1, "mean_absolute_difference_in_changes_between_members_as_percent_of_their_mean_size": 11.3}, "LC-ωPBE-D3(BJ) against ωB97M-V": {"on_each_member's_sign": {"agree": 4, "disagree": 0}, "on_each_pair's_order": {"agree": 6, "disagree": 0}, "mean_difference": 17.9, "mean_absolute_difference_as_percent_of_the_mean_size": 12.1, "mean_absolute_difference_in_changes_between_members_as_percent_of_their_mean_size": 13.7}, "ωB97M-V in C-PCM against ωB97M-V": {"on_each_member's_sign": {"agree": 4, "disagree": 0}, "on_each_pair's_order": {"agree": 6, "disagree": 0}, "mean_difference": -10.2, "mean_absolute_difference_as_percent_of_the_mean_size": 6.9, "mean_absolute_difference_in_changes_between_members_as_percent_of_their_mean_size": 12.3}}}]}